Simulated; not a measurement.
{"title": "O dissolved in Hf, between its sites and at its vacancies", "series": ["Light impurities in Hf, at vacancies", "Light impurities in Hf, between the sites", "O in elemental metals, at vacancies", "O in elemental metals, between the sites"], "method": "Plane-wave PAW DFT in VASP 6.6.1, in a neutral periodic cell of the ideal crystal, of fixed size, with no spin–orbit coupling. The supercells have no spin, though PBEsol tested the guest's main structures for a moment. The learned potentials PET-MAD-S 1.6 and PET-OMat-S 1.0 proposed structures and shaped the optimiser's steps, and give none of the values. r²SCAN relaxed them with quicker settings: a coarse 2×2×2 k-mesh, a smearing of 0.2 eV, a cutoff of 400 eV, and softer PAW datasets, some with fewer semicore shells. Those also gave the guest's force constants, by central differences with the host held still. Its final energies are single points at 500 eV, with the recommended or harder datasets, on a 5×5×4 mesh in the coarse mesh's density (Harris's energy), extrapolated from a smearing of 0.1 eV to none. For those each structure was given any symmetry that it had within 0.1 Å, and stretched to those datasets' lattice, which was relaxed at 800 eV. r²SCAN+rVV10, PBEsol and RPBE gave single points at those structures on the coarse mesh, stretched to each one's own lattice (for r²SCAN+rVV10 only to first order, by the pressure), and take r²SCAN's correction for the mesh and its force constants. Each relaxed its own gases and elements.", "search": "Each potential relaxed the guest from starts all over the crystal and within 2.8 Å of each vacancy, and shook the lowest forms. r²SCAN screened the unlike low ones by single points, and relaxed the likeliest. A lower form can be missed, and the guest meets no other defect or guest. Twenty random cases were searched again, harder and from another seed but with the same potentials. They gave no lower interstitial, and one trap that was 0.04 eV lower. ", "definitions": "A solution energy is that of putting one guest atom in the crystal, in the lowest form found, and is positive where that costs energy. It's static unless it has the zero-point energies, of the guest and the gas alone. At a vacancy the guest may take the empty site or lie beside it, and the removed atom joins the host. A binding energy is that gained when an interstitial guest meets a vacancy that is already there. A solubility is the guests per host atom in equilibrium with 1 bar of each named gas, for an ideal gas and guests that don't meet. Above about −2 it only says how far the guest's activity must fall for the solution to be dilute, and any compound that the guest forms with the host would cap it. Values at a temperature count the guest's own harmonic vibrations and its equivalent places, but not the host's vibrations, expansion, melting or changes of phase, which can be worth a decade or two. A relaxation volume is the defect's swelling of the crystal at a fixed shape: the rise in the cell's pressure times its volume, over the bulk modulus for an even scaling of the perfect crystal. A free crystal's can differ much where the crystal is anisotropic or its atoms shift under pressure, and a small one even in sign. The strain energy is roughly what the even swelling would release, and hasn't been taken off.", "known_errors": "The main method was set against measurements of B, C, N or O in metals, few of which are the metals of chips: 4 heats of solution were off by 35% on average (0.32 eV, at worst 0.76, and 1 too high), and their changes between hosts by 29%, with the right sign in 3 of the 3 large ones; 3 heats of solution under −2 eV were off by 3% on average (0.18 eV, at worst 0.25, and 2 too high), and their changes between hosts by 15%, with the right sign in 2 of the 2 large ones; 3 solubilities were off by 1.6 decades on average (at worst 1.6, and 1 too high). That missed our marks for the heats of solution. Any other quantity here is unchecked. In tests, a still finer mesh moved solution and binding energies by up to 0.07 eV (6%) in eight cases, harder datasets at 600 eV by up to 0.04 eV (1%) in six, and a self-consistent density moved five solution energies by up to 0.03 eV (1%). Seventeen metals' vacancies were within 3% of a second program's. The fine mesh's own correction can be 0.6 eV (20 to 60%), so the other methods, which borrow it, aren't wholly independent. The cell's size wasn't tested. Relaxation volumes come from the coarse mesh, and were up to 12% off for five interstitials, and probably about 20% for copper's vacancy, though one doubtful test gave 50%.", "host": {"name": "Hf", "structure": "hexagonal close-packed", "space_group": "P6_3/mmc (194)", "r²SCAN lattice constants, Å": [3.193, 3.193, 5.037], "r²SCAN bulk modulus, under a uniform stretch with no relaxation, GPa": 114, "supercell": "96 sites, about 13 Å or more from their images"}, "forms": {"as an interstitial": {"solution energy, eV": {"from O₂ gas": {"static": {"r²SCAN": -6.0, "r²SCAN+rVV10": -6.15, "PBEsol": -5.69, "RPBE": -4.99}, "with zero-point energies": {"r²SCAN": -5.97, "r²SCAN+rVV10": -6.12, "PBEsol": -5.66, "RPBE": -4.96}}, "from H₂O, leaving H₂": {"static": {"r²SCAN": -3.51, "r²SCAN+rVV10": -3.66, "PBEsol": -3.05, "RPBE": -2.62}, "with zero-point energies": {"r²SCAN": -3.74, "r²SCAN+rVV10": -3.89, "PBEsol": -3.28, "RPBE": -2.84}}}, "agreement": "r²SCAN, r²SCAN+rVV10, PBEsol and RPBE put the static solution energy from O₂ gas from -6.15 to -4.99 eV, a spread of 19% of r²SCAN's value.", "log₁₀ of the solubility in this form": {"under O₂": {"100 °C": {"r²SCAN": 76.2, "r²SCAN+rVV10": 78.2, "PBEsol": 72.0, "RPBE": 62.5}, "400 °C": {"r²SCAN": 40.2, "r²SCAN+rVV10": 41.3, "PBEsol": 37.9, "RPBE": 32.6}, "800 °C": {"r²SCAN": 23.6, "r²SCAN+rVV10": 24.3, "PBEsol": 22.1, "RPBE": 18.8}}, "under H₂O and H₂": {"100 °C": {"r²SCAN": 47.9, "r²SCAN+rVV10": 49.9, "PBEsol": 41.7, "RPBE": 35.7}, "400 °C": {"r²SCAN": 25.7, "r²SCAN+rVV10": 26.8, "PBEsol": 22.2, "RPBE": 18.9}, "800 °C": {"r²SCAN": 15.5, "r²SCAN+rVV10": 16.2, "PBEsol": 13.3, "RPBE": 11.3}}}, "r²SCAN's lowest form": {"form": "The guest lies 2.23 Å from the nearest site, which is one of Hf.", "guest's nearest atoms' distances, Å": {"Hf": [2.24, 2.24, 2.24, 2.24, 2.24, 2.24]}, "guest's Bader charge, e": -1.48, "guest's Bader volume, Å³": 9.8, "quanta of the guest's vibrations, meV": [51, 51, 51], "relaxation volume, Å³": 2.4, "strain energy of the fixed cell, eV": 0.0, "atoms around the guest (x y z from it, Å)": "Hf 0.00 1.84 -1.28; Hf -1.60 -0.92 -1.28; Hf 1.60 -0.92 -1.28; Hf -1.60 0.92 1.28; Hf 1.60 0.92 1.28; Hf 0.00 -1.84 1.28; Hf -3.20 1.85 -1.27; Hf 3.20 1.85 -1.27"}}, "at a vacancy": {"lone vacancy's formation energy, eV": {"r²SCAN": 2.55, "r²SCAN+rVV10": 2.66, "PBEsol": 2.36, "RPBE": 2.25}, "solution energy, with the making of the vacancy, eV": {"from O₂ gas": {"static": {"r²SCAN": -3.53, "r²SCAN+rVV10": -3.55, "PBEsol": -3.38, "RPBE": -2.87}, "with zero-point energies": {"r²SCAN": -3.5, "r²SCAN+rVV10": -3.52, "PBEsol": -3.35, "RPBE": -2.84}}, "from H₂O, leaving H₂": {"static": {"r²SCAN": -1.04, "r²SCAN+rVV10": -1.06, "PBEsol": -0.74, "RPBE": -0.51}, "with zero-point energies": {"r²SCAN": -1.27, "r²SCAN+rVV10": -1.29, "PBEsol": -0.97, "RPBE": -0.72}}}, "binding energy, eV": {"static": {"r²SCAN": 0.08, "r²SCAN+rVV10": 0.06, "PBEsol": 0.05, "RPBE": 0.14}, "with zero-point energies": {"r²SCAN": 0.08, "r²SCAN+rVV10": 0.06, "PBEsol": 0.05, "RPBE": 0.14}}, "agreement": "r²SCAN, r²SCAN+rVV10, PBEsol and RPBE put the static binding energy from 0.05 to 0.14 eV, a spread of 113% of r²SCAN's value.", "note": "The guest is hardly bound, or repelled, at the places tried near that vacancy, and one further off may bind it more.", "log₁₀ of the vacancies per host atom that would trap half of the guests": {"100 °C": {"r²SCAN": -1.9, "r²SCAN+rVV10": -1.6, "PBEsol": -1.5, "RPBE": -2.7}, "400 °C": {"r²SCAN": -1.4, "r²SCAN+rVV10": -1.3, "PBEsol": -1.2, "RPBE": -1.8}, "800 °C": {"r²SCAN": -1.2, "r²SCAN+rVV10": -1.1, "PBEsol": -1.0, "RPBE": -1.4}}, "log₁₀ of the solubility in this form, with vacancies in equilibrium": {"under O₂": {"100 °C": {"r²SCAN": 43.6, "r²SCAN+rVV10": 43.9, "PBEsol": 41.6, "RPBE": 34.7}, "400 °C": {"r²SCAN": 22.5, "r²SCAN+rVV10": 22.6, "PBEsol": 21.4, "RPBE": 17.5}, "800 °C": {"r²SCAN": 12.8, "r²SCAN+rVV10": 12.8, "PBEsol": 12.1, "RPBE": 9.6}}, "under H₂O and H₂": {"100 °C": {"r²SCAN": 15.3, "r²SCAN+rVV10": 15.6, "PBEsol": 11.3, "RPBE": 7.9}, "400 °C": {"r²SCAN": 7.9, "r²SCAN+rVV10": 8.1, "PBEsol": 5.7, "RPBE": 3.9}, "800 °C": {"r²SCAN": 4.7, "r²SCAN+rVV10": 4.8, "PBEsol": 3.3, "RPBE": 2.1}}}, "in r²SCAN": {"form": "The guest lies 2.15 Å from the nearest site, which is one of Hf. Site with no atom of its own within 0.7 Å: Hf (2.3 Å from the guest).", "guest's nearest atoms' distances, Å": {"Hf": [2.18, 2.19, 2.19, 2.21, 2.21]}, "guest's Bader charge, e": -1.43, "guest's Bader volume, Å³": 11.3, "quanta of the guest's vibrations, meV": [47, 53, 53], "relaxation volume, Å³": -5.2, "strain energy of the fixed cell, eV": 0.0, "atoms around the guest (x y z from it, Å)": "Hf -1.55 0.90 -1.25; Hf 0.09 -1.87 -1.14; Hf 1.66 0.86 -1.14; Hf -1.50 -0.93 1.34; Hf 0.06 1.77 1.34; Hf -3.14 -1.88 -1.21; Hf 0.06 3.66 -1.21; Hf -3.14 1.81 1.34"}}}, "run_times": ["a perfect crystal, relaxed in r²SCAN in VASP, 3 runs (2 atoms): 111 to 262 s each on 32 vCPUs (AMD EPYC).", "a perfect crystal, relaxed in PBEsol in VASP, 2 runs (2 atoms): 123 to 167 s each on 32 vCPUs (AMD EPYC).", "a perfect crystal, relaxed in RPBE in VASP, 2 runs (2 atoms): 101 to 115 s each on 32 vCPUs (AMD EPYC).", "a perfect crystal, relaxed in r²SCAN+rVV10 in VASP, 2 runs (2 atoms): 176 to 178 s each on 32 vCPUs (AMD EPYC).", "a reference gas, relaxed in r²SCAN in VASP, with its vibrations, 3 runs (2 to 3 atoms): 197 to 478 s each on 16 vCPUs (AMD EPYC).", "a reference gas, relaxed in PBEsol in VASP, with its vibrations, 3 runs (2 to 3 atoms): 195 to 297 s each on 16 vCPUs (AMD EPYC, Intel Xeon).", "a reference gas, relaxed in RPBE in VASP, with its vibrations, 3 runs (2 to 3 atoms): 90 to 297 s each on 16 vCPUs (AMD EPYC, Intel Xeon).", "a reference gas, relaxed in r²SCAN+rVV10 in VASP, with its vibrations, 3 runs (2 to 3 atoms): 550 to 1,077 s each on 16 vCPUs (AMD EPYC).", "single points in r²SCAN and r²SCAN+rVV10 in VASP, with Bader charges by critic2, and r²SCAN's levels on the fine mesh, 5 runs (95 to 97 atoms): 4,509 to 12,758 s each on 32 vCPUs (AMD EPYC, Intel Xeon).", "a PBEsol single point in VASP, on the coarse mesh, 5 runs (95 to 97 atoms): 936 to 1,921 s each on 16 vCPUs (AMD EPYC, Intel Xeon).", "a RPBE single point in VASP, on the coarse mesh, 5 runs (95 to 97 atoms): 1,498 to 2,124 s each on 16 vCPUs (AMD EPYC, Intel Xeon).", "a search for forms and paths with the learned potential PET-MAD-S 1.6, which only proposes structures (97 atoms): 244 s on 8 vCPUs (AMD EPYC).", "a search for forms and paths with the learned potential PET-OMat-S 1.0, which only proposes structures (97 atoms): 208 s on 8 vCPUs (AMD EPYC).", "the choice of the next runs, with any further paths from the learned potential PET-MAD-S 1.6, 3 runs: 1 to 2 s each on 4 vCPUs (AMD EPYC).", "a r²SCAN single point in VASP, to screen a proposed structure, 9 runs (95 to 97 atoms): 751 to 5,358 s each on 16 vCPUs (AMD EPYC, Intel Xeon).", "a r²SCAN relaxation in VASP, with the guest's force constants, 2 runs (96 to 97 atoms): 2,480 to 3,408 s each on 32 vCPUs (AMD EPYC, Intel Xeon).", "a r²SCAN search for a saddle in VASP, with the guest's force constants and a descent to its ends (97 atoms): 17,034 s on 32 vCPUs (AMD EPYC).", "PBEsol single points in VASP, with and without spin, 3 runs (96 to 97 atoms): 1,429 to 2,226 s each on 16 vCPUs (AMD EPYC, Intel Xeon).", "a search for single sites' forms with the learned potential PET-MAD-S 1.6, which only proposes structures (95 atoms): 91 s on 4 vCPUs (AMD EPYC).", "a search for single sites' forms with the learned potential PET-OMat-S 1.0, which only proposes structures (95 atoms): 78 s on 4 vCPUs (AMD EPYC).", "a r²SCAN relaxation in VASP (95 atoms): 1,118 s on 32 vCPUs (AMD EPYC).", "a search for the guest's forms at a vacancy with the learned potential PET-MAD-S 1.6, which only proposes structures (96 atoms): 210 s on 8 vCPUs (AMD EPYC).", "a search for the guest's forms at a vacancy with the learned potential PET-OMat-S 1.0, which only proposes structures (96 atoms): 135 s on 8 vCPUs (AMD EPYC)."]}